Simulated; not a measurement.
{"series": "Selective deposition: RuO₄ [ruthenium tetroxide] on a layer of tBuCOOH [pivalic acid] on each surface", "what_changes": "the surface", "about": "These values are gathered from the members' own records, and the series may have further members that aren't given here. A pair of members is compared in the methods that have both. The methods disagree on it if two put it in opposite orders, each by more than any stated margin, and it's otherwise too close to tell if one is within that margin. Signs are counted likewise. A percentage is null where the mean size is within the margin. Agreement between methods doesn't show that they're right.", "quantities": [{"quantity": "the whole precursor's adsorption energy on the full layer, in eV", "methods_and_checks": ["Plane-wave PAW DFT on slabs in the DFT code. Learned potentials proposed the structures, r²SCAN+rVV10 converged them, and any other method is a single point on those. Energies have no zero-point terms. Each member has the fastest of its searched reactions, by transition-state theory at 250 °C and 10 Pa, so the sort can change along the series. A product can fall back until its by-product leaves, or until a further step uses it up, which is assumed to take a second. An H atom that splits off an arriving molecule on a metal is assumed not to return. The layer is one packing in a small periodic cell, on an ideal slab, and a missing molecule repeats in every cell. A real layer has a range of gaps, and boundaries and dirt, and can spread aside to make room. A co-reactant can also change it, as by hydrolysing a silane's remaining ligands. So these numbers don't say whether a real film grows. No barrier in a layer has been checked against a measurement. Forty cases on layers were searched again, from another seed and with twice the effort. In r²SCAN+rVV10, 76 bound states moved by 0.06 eV on average (5% of the binding), and three were lower by 0.2 to 0.9 eV. 126 reactions' tops moved by 0.15 eV (13% of their mean distance from the gas's level): 12 were lower by 0.2 to 1.3 eV, and 14 higher by 0.2 to 1.0. So the fastest rate at 250 °C moved over a hundredfold on 17 of 75 faces. Both searches share their potentials and their rules for sites, and can miss the same path. These are calculated steps on ideal slabs, and no forecast of whether or where a film grows, even where the methods agree. A rule that we built on such steps called 22 of 50 published cases of selective deposition rightly (44%), where always saying “no selectivity” gets 25."], "members": [{"member": "amorphous SiO₂ with 4.1 OH per nm²", "r²SCAN+rVV10": -0.57, "rev-vdW-DF2": -0.45, "optB88-vdW": -0.68, "HSE06-D3(BJ)": -0.59}, {"member": "amorphous Si₃N₄ with 4.3 NH₂ and 4.3 NH per nm²", "r²SCAN+rVV10": -0.35, "rev-vdW-DF2": -0.3, "optB88-vdW": -0.43, "HSE06-D3(BJ)": -0.3}, {"member": "bare Cu(111)", "r²SCAN+rVV10": -3.64, "rev-vdW-DF2": -2.31, "optB88-vdW": -2.5}, {"member": "bare Ru(0001)", "r²SCAN+rVV10": -4.79, "rev-vdW-DF2": -4.02, "optB88-vdW": -4.17}, {"member": "bare TiN(100)", "note": "It's held by a transfer of charge, with no bond, and so this depends on its coverage.", "r²SCAN+rVV10": -1.09, "rev-vdW-DF2": -0.89, "optB88-vdW": -1.06}, {"member": "methylated amorphous SiO₂ (a model of SiOCH), with 2.8 Si–CH₃ and 1.4 OH per nm²", "r²SCAN+rVV10": -0.61, "rev-vdW-DF2": -0.46, "optB88-vdW": -0.71, "HSE06-D3(BJ)": -0.68, "ωB97M-V": -0.6}], "agreement": {"margin": 0.1, "all methods": {"on_each_member's_sign": {"agree": 6, "disagree": 0}, "on_each_pair's_order": {"agree": 14, "disagree": 0, "too_close_to_tell": 1}}, "rev-vdW-DF2 against r²SCAN+rVV10": {"on_each_member's_sign": {"agree": 6, "disagree": 0}, "on_each_pair's_order": {"agree": 14, "disagree": 0, "too_close_to_tell": 1}, "mean_difference": 0.437, "mean_absolute_difference_as_percent_of_the_mean_size": 23.7, "mean_absolute_difference_in_changes_between_members_as_percent_of_their_mean_size": 26.3}, "optB88-vdW against r²SCAN+rVV10": {"on_each_member's_sign": {"agree": 6, "disagree": 0}, "on_each_pair's_order": {"agree": 14, "disagree": 0, "too_close_to_tell": 1}, "mean_difference": 0.25, "mean_absolute_difference_as_percent_of_the_mean_size": 18.8, "mean_absolute_difference_in_changes_between_members_as_percent_of_their_mean_size": 26.7}, "HSE06-D3(BJ) against r²SCAN+rVV10": {"on_each_member's_sign": {"agree": 3, "disagree": 0}, "on_each_pair's_order": {"agree": 2, "disagree": 0, "too_close_to_tell": 1}, "mean_difference": -0.0133, "mean_absolute_difference_as_percent_of_the_mean_size": 9.2, "mean_absolute_difference_in_changes_between_members_as_percent_of_their_mean_size": 46.2}}}, {"quantity": "the energy of the fastest reaction's top on the full layer, from the reactants, in eV", "methods_and_checks": ["Plane-wave PAW DFT on slabs in the DFT code. Learned potentials proposed the structures, r²SCAN+rVV10 converged them, and any other method is a single point on those. Energies have no zero-point terms. Each member has the fastest of its searched reactions, by transition-state theory at 250 °C and 10 Pa, so the sort can change along the series. A product can fall back until its by-product leaves, or until a further step uses it up, which is assumed to take a second. An H atom that splits off an arriving molecule on a metal is assumed not to return. The layer is one packing in a small periodic cell, on an ideal slab, and a missing molecule repeats in every cell. A real layer has a range of gaps, and boundaries and dirt, and can spread aside to make room. A co-reactant can also change it, as by hydrolysing a silane's remaining ligands. So these numbers don't say whether a real film grows. No barrier in a layer has been checked against a measurement. Forty cases on layers were searched again, from another seed and with twice the effort. In r²SCAN+rVV10, 76 bound states moved by 0.06 eV on average (5% of the binding), and three were lower by 0.2 to 0.9 eV. 126 reactions' tops moved by 0.15 eV (13% of their mean distance from the gas's level): 12 were lower by 0.2 to 1.3 eV, and 14 higher by 0.2 to 1.0. So the fastest rate at 250 °C moved over a hundredfold on 17 of 75 faces. Both searches share their potentials and their rules for sites, and can miss the same path. These are calculated steps on ideal slabs, and no forecast of whether or where a film grows, even where the methods agree. A rule that we built on such steps called 22 of 50 published cases of selective deposition rightly (44%), where always saying “no selectivity” gets 25."], "members": [{"member": "amorphous SiO₂ with 4.1 OH per nm²", "note": "[C₅H₈O₂]H* + RuO₄ → [C₅H₈O₂]ORuO₂(OH)*, where the inhibitor's group is in square brackets.", "r²SCAN+rVV10": 0.91, "rev-vdW-DF2": 0.93, "optB88-vdW": 0.87, "HSE06-D3(BJ)": 0.89}, {"member": "amorphous Si₃N₄ with 4.3 NH₂ and 4.3 NH per nm²", "note": "[C₅H₈O₂]H* + RuO₄ → [C₅H₈O₂]ORuO₂(OH)*, where the inhibitor's group is in square brackets.", "r²SCAN+rVV10": 0.93, "rev-vdW-DF2": 0.96, "optB88-vdW": 0.89, "HSE06-D3(BJ)": 0.83}, {"member": "bare Cu(111)", "note": "RuO₄ → RuO₃* + O*. Its top is a constrained structure, and no saddle. Somewhere on its path inhibitors have moved across the face, with no barrier calculated for that.", "r²SCAN+rVV10": -2.87, "rev-vdW-DF2": -1.46, "optB88-vdW": -1.62}, {"member": "bare Ru(0001)", "note": "RuO₄ → RuO₃* + O*. Its top is a constrained structure, and no saddle. Somewhere on its path inhibitors have moved across the face, with no barrier calculated for that.", "r²SCAN+rVV10": -4.75, "rev-vdW-DF2": -3.99, "optB88-vdW": -4.14}, {"member": "bare TiN(100)", "note": "RuO₄ → RuO₃* + O*. Its top is a constrained structure, and no saddle.", "r²SCAN+rVV10": 0.13, "rev-vdW-DF2": 0.7, "optB88-vdW": 0.48}, {"member": "methylated amorphous SiO₂ (a model of SiOCH), with 2.8 Si–CH₃ and 1.4 OH per nm²", "note": "[C₅H₈O₂]H* + RuO₄ → [C₅H₈O₂]ORuO₂(OH)*, where the inhibitor's group is in square brackets.", "r²SCAN+rVV10": 0.63, "rev-vdW-DF2": 0.79, "optB88-vdW": 0.56, "HSE06-D3(BJ)": 0.51, "ωB97M-V": 0.59}], "agreement": {"margin": 0.1, "all methods": {"on_each_member's_sign": {"agree": 6, "disagree": 0}, "on_each_pair's_order": {"agree": 13, "disagree": 0, "too_close_to_tell": 2}}, "rev-vdW-DF2 against r²SCAN+rVV10": {"on_each_member's_sign": {"agree": 6, "disagree": 0}, "on_each_pair's_order": {"agree": 13, "disagree": 0, "too_close_to_tell": 2}, "mean_difference": 0.492, "mean_absolute_difference_as_percent_of_the_mean_size": 28.9, "mean_absolute_difference_in_changes_between_members_as_percent_of_their_mean_size": 23.7}, "optB88-vdW against r²SCAN+rVV10": {"on_each_member's_sign": {"agree": 6, "disagree": 0}, "on_each_pair's_order": {"agree": 13, "disagree": 0, "too_close_to_tell": 2}, "mean_difference": 0.343, "mean_absolute_difference_as_percent_of_the_mean_size": 23.1, "mean_absolute_difference_in_changes_between_members_as_percent_of_their_mean_size": 22.2}, "HSE06-D3(BJ) against r²SCAN+rVV10": {"on_each_member's_sign": {"agree": 3, "disagree": 0}, "on_each_pair's_order": {"agree": 2, "disagree": 0, "too_close_to_tell": 1}, "mean_difference": -0.08, "mean_absolute_difference_as_percent_of_the_mean_size": 9.7, "mean_absolute_difference_in_changes_between_members_as_percent_of_their_mean_size": 33.3}}}, {"quantity": "the whole precursor's adsorption energy on the layer with one molecule missing, in eV", "methods_and_checks": ["Plane-wave PAW DFT on slabs in the DFT code. Learned potentials proposed the structures, r²SCAN+rVV10 converged them, and any other method is a single point on those. Energies have no zero-point terms. Each member has the fastest of its searched reactions, by transition-state theory at 250 °C and 10 Pa, so the sort can change along the series. A product can fall back until its by-product leaves, or until a further step uses it up, which is assumed to take a second. An H atom that splits off an arriving molecule on a metal is assumed not to return. The layer is one packing in a small periodic cell, on an ideal slab, and a missing molecule repeats in every cell. A real layer has a range of gaps, and boundaries and dirt, and can spread aside to make room. A co-reactant can also change it, as by hydrolysing a silane's remaining ligands. So these numbers don't say whether a real film grows. No barrier in a layer has been checked against a measurement. Forty cases on layers were searched again, from another seed and with twice the effort. In r²SCAN+rVV10, 76 bound states moved by 0.06 eV on average (5% of the binding), and three were lower by 0.2 to 0.9 eV. 126 reactions' tops moved by 0.15 eV (13% of their mean distance from the gas's level): 12 were lower by 0.2 to 1.3 eV, and 14 higher by 0.2 to 1.0. So the fastest rate at 250 °C moved over a hundredfold on 17 of 75 faces. Both searches share their potentials and their rules for sites, and can miss the same path. These are calculated steps on ideal slabs, and no forecast of whether or where a film grows, even where the methods agree. A rule that we built on such steps called 22 of 50 published cases of selective deposition rightly (44%), where always saying “no selectivity” gets 25."], "members": [{"member": "amorphous SiO₂ with 4.1 OH per nm²", "r²SCAN+rVV10": -0.56, "rev-vdW-DF2": -0.46, "optB88-vdW": -0.66, "HSE06-D3(BJ)": -0.6}, {"member": "amorphous Si₃N₄ with 4.3 NH₂ and 4.3 NH per nm²", "r²SCAN+rVV10": -0.75, "rev-vdW-DF2": -0.59, "optB88-vdW": -0.82, "HSE06-D3(BJ)": -0.68}, {"member": "bare Cu(111)", "r²SCAN+rVV10": -4.1, "rev-vdW-DF2": -3.04, "optB88-vdW": -3.21}, {"member": "bare Ru(0001)", "r²SCAN+rVV10": -4.77, "rev-vdW-DF2": -4.02, "optB88-vdW": -4.13}, {"member": "bare TiN(100)", "r²SCAN+rVV10": -4.73, "rev-vdW-DF2": -3.55, "optB88-vdW": -3.98}], "agreement": {"margin": 0.1, "all methods": {"on_each_member's_sign": {"agree": 5, "disagree": 0}, "on_each_pair's_order": {"agree": 8, "disagree": 0, "too_close_to_tell": 2}}, "rev-vdW-DF2 against r²SCAN+rVV10": {"on_each_member's_sign": {"agree": 5, "disagree": 0}, "on_each_pair's_order": {"agree": 9, "disagree": 0, "too_close_to_tell": 1}, "mean_difference": 0.65, "mean_absolute_difference_as_percent_of_the_mean_size": 21.8, "mean_absolute_difference_in_changes_between_members_as_percent_of_their_mean_size": 24.7}, "optB88-vdW against r²SCAN+rVV10": {"on_each_member's_sign": {"agree": 5, "disagree": 0}, "on_each_pair's_order": {"agree": 9, "disagree": 0, "too_close_to_tell": 1}, "mean_difference": 0.422, "mean_absolute_difference_as_percent_of_the_mean_size": 16.4, "mean_absolute_difference_in_changes_between_members_as_percent_of_their_mean_size": 22.6}, "HSE06-D3(BJ) against r²SCAN+rVV10": {"on_each_member's_sign": {"agree": 2, "disagree": 0}, "on_each_pair's_order": {"agree": 0, "disagree": 0, "too_close_to_tell": 1}, "mean_difference": 0.015, "mean_absolute_difference_as_percent_of_the_mean_size": 8.4, "mean_absolute_difference_in_changes_between_members_as_percent_of_their_mean_size": 57.9}}}, {"quantity": "the energy of the fastest reaction's top on the layer with one molecule missing, from the reactants, in eV", "methods_and_checks": ["Plane-wave PAW DFT on slabs in the DFT code. Learned potentials proposed the structures, r²SCAN+rVV10 converged them, and any other method is a single point on those. Energies have no zero-point terms. Each member has the fastest of its searched reactions, by transition-state theory at 250 °C and 10 Pa, so the sort can change along the series. A product can fall back until its by-product leaves, or until a further step uses it up, which is assumed to take a second. An H atom that splits off an arriving molecule on a metal is assumed not to return. The layer is one packing in a small periodic cell, on an ideal slab, and a missing molecule repeats in every cell. A real layer has a range of gaps, and boundaries and dirt, and can spread aside to make room. A co-reactant can also change it, as by hydrolysing a silane's remaining ligands. So these numbers don't say whether a real film grows. No barrier in a layer has been checked against a measurement. Forty cases on layers were searched again, from another seed and with twice the effort. In r²SCAN+rVV10, 76 bound states moved by 0.06 eV on average (5% of the binding), and three were lower by 0.2 to 0.9 eV. 126 reactions' tops moved by 0.15 eV (13% of their mean distance from the gas's level): 12 were lower by 0.2 to 1.3 eV, and 14 higher by 0.2 to 1.0. So the fastest rate at 250 °C moved over a hundredfold on 17 of 75 faces. Both searches share their potentials and their rules for sites, and can miss the same path. These are calculated steps on ideal slabs, and no forecast of whether or where a film grows, even where the methods agree. A rule that we built on such steps called 22 of 50 published cases of selective deposition rightly (44%), where always saying “no selectivity” gets 25."], "members": [{"member": "amorphous SiO₂ with 4.1 OH per nm²", "note": "[C₅H₈O₂]H* + RuO₄ → [C₅H₈O₂]ORuO₂(OH)*, where the inhibitor's group is in square brackets.", "r²SCAN+rVV10": 0.82, "rev-vdW-DF2": 0.91, "optB88-vdW": 0.76, "HSE06-D3(BJ)": 0.78}, {"member": "amorphous Si₃N₄ with 4.3 NH₂ and 4.3 NH per nm²", "note": "[C₅H₈O₂]H* + RuO₄ → [C₅H₈O₂]ORuO₂(OH)*, where the inhibitor's group is in square brackets.", "r²SCAN+rVV10": 0.54, "rev-vdW-DF2": 0.66, "optB88-vdW": 0.47, "HSE06-D3(BJ)": 0.5}, {"member": "bare Cu(111)", "note": "RuO₄ → RuO₃* + O*. Somewhere on its path inhibitors have moved across the face, with no barrier calculated for that.", "r²SCAN+rVV10": -3.23, "rev-vdW-DF2": -2.17, "optB88-vdW": -2.3}, {"member": "bare Ru(0001)", "note": "RuO₄ → its products* (Ru–O parted). It's taken to have no barrier, which DFT didn't test. Somewhere on its path inhibitors have moved across the face, with no barrier calculated for that."}, {"member": "bare TiN(100)", "note": "RuO₄ → its products* (Ru–O parted). It's taken to have no barrier, which DFT didn't test."}], "agreement": {"margin": 0.1, "all methods": {"on_each_member's_sign": {"agree": 3, "disagree": 0}, "on_each_pair's_order": {"agree": 3, "disagree": 0}}, "rev-vdW-DF2 against r²SCAN+rVV10": {"on_each_member's_sign": {"agree": 3, "disagree": 0}, "on_each_pair's_order": {"agree": 3, "disagree": 0}, "mean_difference": 0.423, "mean_absolute_difference_as_percent_of_the_mean_size": 27.7, "mean_absolute_difference_in_changes_between_members_as_percent_of_their_mean_size": 24.0}, "optB88-vdW against r²SCAN+rVV10": {"on_each_member's_sign": {"agree": 3, "disagree": 0}, "on_each_pair's_order": {"agree": 3, "disagree": 0}, "mean_difference": 0.267, "mean_absolute_difference_as_percent_of_the_mean_size": 23.1, "mean_absolute_difference_in_changes_between_members_as_percent_of_their_mean_size": 24.7}, "HSE06-D3(BJ) against r²SCAN+rVV10": {"on_each_member's_sign": {"agree": 2, "disagree": 0}, "on_each_pair's_order": {"agree": 1, "disagree": 0}, "mean_difference": -0.04, "mean_absolute_difference_as_percent_of_the_mean_size": 5.9, "mean_absolute_difference_in_changes_between_members_as_percent_of_their_mean_size": 0.0}}}]}